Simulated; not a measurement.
{"material": "P2₁/c MoO₂(10-1) on P-3m1 BaMg₂P₂(0001)", "family": "metals on semiconductors and insulators", "design": {"substrate": "BaMg2P2", "film": "MoO2", "fit": 1}, "method": "One abrupt interface between two stoichiometric slabs in vacuum, at 0 K, with the film strained to the substrate. Indices are on the axes of each space group's standard setting. Each crystal was relaxed beforehand in r²SCAN+rVV10 in VASP. The learned potential PET-MAD ranked its faces and endings, and with D3 chose the arrangement, and but for magnetic metals and some other magnets set the film's thinning and inner displacements and each slab's far face, which DFT holds as they are. r²SCAN+rVV10 in our DFT code (PAW, 480 eV, dipole correction) relaxed up to 6 Å on each side of the interface, and the same atoms of each slab alone, for up to three pairs of endings. The values are those of the pair with the highest work of separation less the cost of its two cuts, which is the potential's less what the bare slabs gain in DFT. Band edges are those of the unstrained bulk crystals in HSE06, plus any spin–orbit shift from r²SCAN in VASP, lined up by the atoms' potentials in each slab's middle, and followed to the interface along any field there.", "check_against_measurements": {"summary": "The barriers were compared with published measurements on 249 pairs, whatever face was measured and with a pair's two barriers related by its measured gap, and were 0.45 eV off for electrons and 0.53 for holes (root mean square), with the largest misses on wide gaps. Their differences between two substrates under one metal beat predicting none, though for electrons only narrowly without the gaps of over 5 eV, but those between two metals on one substrate didn't: they were 0.44 eV off against 0.38, though 70% of those measured at 0.2 eV or more had the right sign. The works were compared with those of 62 pairs, mostly from liquid drops on ceramics or glass and then raised by 28% (the median by which the solid metals' calculated surface energies exceed their liquids' measured surface tensions), and were 0.76 J/m² too high on average, most of all on nitrides, SiC and diamond, and their differences were worse than predicting none (1.04 against 0.54 J/m²). The dipole is unchecked. Where two metals' barriers were calculated to differ by 0.65 eV or more, the measured difference was typically a third of that, so a ranking of metals is the calculation's, and may not hold in real contacts. The 25 electron barriers that were calculated at 0.6 eV or less, with 1.5 eV or more for holes, were 0.5 eV too low on average. About a fifth of the library was added after this comparison: most of its magnets, ordered alloys and semimetals, every crystal of over 24 atoms, and those with Pr, Nd or a noble gas. Eleven electron barriers with those metals, seven of them Cr's, were then 0.77 eV off, or 0.43 without Cr on BN, which was 2.2 eV too low. Three more were stopped unfinished.", "properties": {"electron barrier": {"bar": "missed, with an error in a change of substrate of 0.63 eV, against a bar of 0.40 and 1.31 for predicting no change", "least_change_taken_as_resolved": "0.65 eV"}, "hole barrier": {"bar": "missed, with an error in a change of substrate of 0.80 eV, against a bar of 0.40 and 1.71 for predicting no change", "least_change_taken_as_resolved": "0.8 eV"}}, "failed": {"a barrier's change between two metals on one substrate": "an error of 0.44 eV, against a bar of 0.40 and 0.38 for predicting no change", "work of separation": "an error in a change of 1.04 J/m², against a bar of 0.45 and 0.54 for predicting no change"}}, "known_limit": "Against measurements of liquid metals on crystals with a gap, this method's works of separation did worse than predicting no change. They are those of ideal, clean faces, and can be many times the measured ones, above all on diamond, SiC and nitrides.", "warnings": ["MoO₂ is taken to have no magnetic order, and so has no spin here, whether or not r²SCAN would give it a moment.", "Nothing tests how far the two crystals would react in time, or whether this interface could be grown. Other faces, endings or oxygen contents can give very different values."], "caution": "Some of these results are doubtful; see the notes after them.", "substrate": {"formula": "BaMg2P2", "space_group": "P-3m1", "lattice_lengths_A": [4.35, 4.35, 7.578], "face": "(0001)", "cells_in_the_ending": 1, "outer_planes_before_relaxing": "Mg, P at 0.8 Å, Ba at 2.9 Å", "on_the_relaxed_bare_face": "each element's outermost atom lies at a depth of 0.0 Å for Mg, 0.6 Å for P and 2.7 Å for Ba", "hse06_gap_eV": 1.76, "r2scan_rvv10_gap_without_spin_orbit_coupling_eV": 1.44, "spin_orbit_coupling_included": true, "bare_ionisation_energy_eV": 4.38, "bare_electron_affinity_eV": 2.62}, "film": {"formula": "MoO2", "space_group": "P2_1/c", "lattice_lengths_A": [5.534, 4.865, 5.636], "face": "(10-1)", "cells_in_the_ending": 1, "outer_planes_before_relaxing": "O₂, Mo₂ at 1.1 Å, O₂ at 2.2 Å, O₂ at 2.5 Å (the cut goes through a plane of O₃, and leaves it partly filled, with O₂)", "on_the_relaxed_bare_face": "each element's outermost atom lies at a depth of 0.0 Å for O and 1.2 Å for Mo", "note": "The lattice lengths are the unstrained crystal's, and the bare levels the strained film's.", "bare_work_function_eV": 4.75}, "fit": "4 cells of MoO₂(10-1) on 7 of BaMg₂P₂(0001), with [1-21] along [5-4-10], in 114.7 Å² and 225 atoms; the film is strained by +3.3% and +2.4% in the plane and −3.7% along its normal", "values": {"electron_barrier_eV": 1.36, "hole_barrier_eV": 0.39, "work_of_separation_J_per_m2": 0.94, "shortest_distance_across_A": 2.0, "interface_dipole_eV": 0.76}, "standard_errors": {}, "definitions": {"electron_barrier_eV": "The substrate's conduction edge less the Fermi level.", "hole_barrier_eV": "The Fermi level less the substrate's valence edge.", "work_of_separation_J_per_m2": "The energy to part the interface into two relaxed slabs, with the film still strained.", "shortest_distance_across_A": "The shortest distance between an atom of the substrate and one of the film.", "interface_dipole_eV": "How far joining raises the film's levels against the substrate's, from where a common vacuum level puts them."}, "search": ["the learned potential PET-MAD, with D3's dispersion, relaxed 32 placings, and has a work of separation of 0.75 J/m² for this one", "BaMg₂P₂ ends, before relaxing and in one cell of its face, in Mg, P at 0.8 Å, Ba at 2.9 Å", "MoO₂ ends, before relaxing and in one cell of its face, in O₂, Mo₂ at 1.1 Å, O₂ at 2.2 Å, O₂ at 2.5 Å (the cut goes through a plane of O₃, and leaves it partly filled, with O₂)"], "other_endings": [], "bonding": "shortest distance across 2.00 Å (O–Mg, the film's atom first); contacts within 1.17 times their covalent radii and 0.7 Å of both atoms' shortest: O–Mg 6.1 per nm² at 2.00–2.16 Å, Mo–P 0.9 per nm² at 2.21 Å", "structure": {"cell_A": [[-2.175, 11.302, 0.0], [-8.7, -7.534, 0.0], [0.0, 0.0, 48.0]], "symbols": "Mg P Ba P Mg Mg P Ba P Mg Mg P Ba P Mg Mg P Ba P Mg Mg P Ba P Mg Mg P Ba P Mg Mg P Ba P Mg Mg P Ba P Mg Mg P Ba P Mg Mg P Ba P Mg Mg P Ba P Mg Mg P Ba P Mg Mg P Ba P Mg Mg P Ba P Mg Mg P Ba P Mg Mg P Ba P Mg Mg P Ba P Mg Mg P Ba P Mg Mg P Ba P Mg Mg P Ba P Mg Mg P Ba P Mg O O Mo Mo O O O O Mo Mo O O O O Mo Mo O O O O Mo Mo O O O O Mo Mo O O O O Mo Mo O O O O Mo Mo O O O O Mo Mo O O O O Mo Mo O O O O Mo Mo O O O O Mo Mo O O O O Mo Mo O O O O Mo Mo O O O O Mo Mo O O O O Mo Mo O O O O Mo Mo O O O O Mo Mo O O O O Mo Mo O O O O Mo Mo O O O O Mo Mo O O", "substrate_atoms": 105, "positions_from_the_learned_potential_A": [[-4.36, -2.51, 6.72], [-6.53, -1.26, 7.27], [-6.52, -3.76, 9.46], [-4.35, -2.51, 11.54], [-6.52, -1.26, 12.3], [-4.35, -2.51, 14.16], [-6.52, -1.26, 14.92], [-6.52, -3.77, 17.02], [-4.35, -2.51, 19.12], [-6.52, -1.26, 19.88], [-4.35, -2.51, 21.74], [-6.52, -1.26, 22.49], [-6.51, -3.74, 24.54], [-4.31, -2.51, 26.55], [-6.48, -2.22, 27.85], [-6.53, 1.26, 6.72], [-8.7, 2.51, 7.27], [-8.7, 0.0, 9.46], [-6.52, 1.26, 11.54], [-8.7, 2.51, 12.3], [-6.52, 1.26, 14.16], [-8.7, 2.51, 14.92], [-8.7, -0.0, 17.02], [-6.52, 1.26, 19.12], [-8.7, 2.51, 19.88], [-6.52, 1.26, 21.74], [-8.7, 2.51, 22.49], [-8.73, -0.02, 24.79], [-7.12, 0.33, 28.29], [-9.14, 2.94, 27.89], [-2.18, 1.26, 6.72], [-4.35, 2.51, 7.27], [-4.35, 0.0, 9.46], [-2.17, 1.26, 11.54], [-4.35, 2.51, 12.3], [-2.17, 1.26, 14.16], [-4.35, 2.51, 14.92], [-4.35, -0.0, 17.02], [-2.17, 1.26, 19.12], [-4.35, 2.51, 19.88], [-2.17, 1.26, 21.74], [-4.35, 2.51, 22.49], [-4.3, -0.05, 24.57], [-2.19, 1.29, 26.49], [-3.92, 2.59, 27.85], [-4.36, 5.02, 6.72], [-6.53, 6.28, 7.27], [-6.52, 3.77, 9.46], [-4.35, 5.02, 11.54], [-6.52, 6.28, 12.3], [-4.35, 5.02, 14.16], [-6.52, 6.28, 14.92], [-6.52, 3.77, 17.02], [-4.35, 5.02, 19.12], [-6.52, 6.28, 19.88], [-4.35, 5.02, 21.74], [-6.52, 6.28, 22.49], [-6.55, 3.86, 24.56], [-4.4, 4.87, 26.69], [-6.49, 6.27, 27.37], [-8.71, 5.02, 6.72], [-8.7, -5.02, 7.27], [-8.7, -7.53, 9.46], [-8.7, 5.02, 11.54], [-8.7, -5.02, 12.3], [-8.7, 5.02, 14.16], [-8.7, -5.02, 14.92], [0.0, 0.0, 17.02], [-8.7, 5.02, 19.12], [-8.7, -5.02, 19.88], [-8.7, 5.02, 21.74], [-8.7, -5.02, 22.49], [-10.86, 3.72, 24.59], [-8.71, 5.08, 26.6], [-8.73, -5.02, 27.13], [-8.71, -2.51, 6.72], [-2.18, 6.28, 7.27], [-2.17, 3.77, 9.46], [-8.7, -2.51, 11.54], [-2.17, 6.28, 12.3], [-8.7, -2.51, 14.16], [-2.17, 6.28, 14.92], [-2.17, 3.77, 17.02], [-8.7, -2.51, 19.12], [-2.17, 6.28, 19.88], [-8.7, -2.51, 21.74], [-2.17, 6.28, 22.49], [-2.22, 3.79, 24.58], [-8.72, -2.58, 26.48], [-2.31, 6.23, 27.65], [-2.18, 8.79, 6.72], [-2.18, -1.26, 7.27], [-4.35, 7.54, 9.46], [-2.17, 8.79, 11.54], [-2.17, -1.26, 12.3], [-2.17, 8.79, 14.16], [-2.17, -1.26, 14.92], [-4.35, 7.53, 17.02], [-2.17, 8.79, 19.12], [-2.17, -1.26, 19.88], [-2.17, 8.79, 21.74], [-2.17, -1.26, 22.49], [-4.3, 7.5, 24.67], [-2.19, 8.78, 26.73], [-2.22, -1.17, 27.44], [-2.0, -0.16, 41.28], [-10.46, 2.14, 40.91], [-3.32, 0.29, 40.0], [-0.84, -0.64, 39.83], [-9.89, 3.7, 39.1], [-1.78, 0.92, 38.91], [-3.88, -1.03, 38.78], [-3.5, 9.3, 38.63], [-9.29, 5.01, 37.67], [-3.08, -2.36, 37.53], [-0.2, 0.89, 36.68], [-3.07, 1.75, 36.51], [-1.9, 9.29, 36.44], [-2.49, -0.96, 36.26], [-2.79, 10.73, 35.38], [-9.14, 2.28, 35.2], [-1.82, 0.77, 34.33], [-10.03, 3.73, 34.15], [-3.44, 9.37, 34.12], [-4.12, -1.06, 33.91], [-1.25, 2.18, 33.08], [-2.64, 8.02, 32.94], [-2.97, 1.81, 31.94], [-0.42, 0.88, 31.78], [-2.56, -1.09, 31.74], [-2.07, 9.37, 31.58], [-3.48, 0.48, 30.71], [-1.01, -0.52, 30.69], [-10.21, 3.14, 29.58], [-2.34, -0.29, 29.29], [-5.8, 6.43, 41.28], [-3.4, 4.96, 40.91], [-7.13, 6.88, 40.0], [-4.64, 5.95, 39.83], [-2.82, 6.52, 39.1], [-5.59, 7.51, 38.91], [-7.69, 5.56, 38.78], [-5.13, 4.59, 38.63], [-2.22, 7.83, 37.67], [-6.89, 4.23, 37.53], [-4.01, 7.48, 36.68], [-4.7, -2.96, 36.51], [-3.53, 4.58, 36.44], [-6.3, 5.64, 36.26], [-4.42, 6.02, 35.38], [-2.07, 5.11, 35.2], [-5.64, 7.36, 34.33], [-2.95, 6.55, 34.15], [-5.04, 4.66, 34.06], [-7.93, 5.53, 33.91], [-5.05, 8.79, 33.07], [-4.29, 3.26, 32.88], [-4.64, -2.86, 31.93], [-4.23, 7.45, 31.79], [-6.37, 5.5, 31.65], [-3.66, 4.64, 31.5], [-5.12, -4.24, 30.79], [-4.79, 6.12, 30.62], [-3.01, 6.12, 29.58], [-6.12, 6.67, 29.29], [-9.07, -2.99, 41.28], [-6.66, -4.46, 40.91], [-1.69, 5.0, 40.0], [-7.91, -3.47, 39.83], [-6.08, -2.89, 39.1], [-8.85, -1.91, 38.91], [-2.25, 3.68, 38.78], [-8.39, -4.83, 38.63], [-5.49, -1.59, 37.67], [-1.45, 2.34, 37.53], [-7.27, -1.93, 36.68], [-1.44, 6.45, 36.51], [-6.8, -4.84, 36.44], [-0.86, 3.75, 36.26], [-7.68, -3.39, 35.38], [-5.33, -4.31, 35.2], [-8.88, -2.01, 34.31], [-6.21, -2.84, 34.13], [-8.33, -4.73, 34.1], [-2.47, 3.63, 33.92], [-8.28, -0.59, 33.04], [-7.54, -6.11, 32.94], [-1.35, 6.59, 31.97], [-7.48, -1.92, 31.77], [-0.94, 3.61, 31.72], [-6.93, -4.79, 31.5], [-1.83, 5.2, 30.86], [-8.08, -3.28, 30.69], [-6.41, -3.3, 29.55], [-9.41, -2.8, 29.37], [-7.43, 1.72, 41.28], [-5.03, 0.25, 40.91], [-8.76, 2.18, 40.0], [-6.28, 1.24, 39.83], [-4.45, 1.82, 39.1], [-7.22, 2.8, 38.91], [-9.32, 0.85, 38.78], [-6.76, -0.12, 38.63], [-3.85, 3.12, 37.67], [-8.52, -0.48, 37.53], [-5.64, 2.78, 36.68], [-8.51, 3.63, 36.51], [-5.17, -0.13, 36.44], [-7.93, 0.93, 36.26], [-6.05, 1.32, 35.38], [-3.7, 0.4, 35.2], [-7.25, 2.68, 34.33], [-4.58, 1.84, 34.14], [-6.66, 0.01, 34.05], [-9.52, 0.83, 33.9], [-6.65, 4.03, 33.03], [-5.87, -1.37, 32.88], [-8.46, 3.71, 32.03], [-5.85, 2.74, 31.76], [-8.0, 0.81, 31.57], [-5.24, -0.09, 31.36], [-8.84, 2.41, 30.81], [-6.58, 1.34, 30.2], [-4.49, 1.65, 29.53], [-7.66, 2.96, 29.43]], "relaxed_positions_A": [[-4.36, -2.51, 6.72], [-6.53, -1.26, 7.27], [-6.52, -3.76, 9.46], [-4.35, -2.51, 11.54], [-6.52, -1.26, 12.3], [-4.35, -2.51, 14.16], [-6.52, -1.26, 14.92], [-6.52, -3.77, 17.02], [-4.35, -2.51, 19.12], [-6.52, -1.26, 19.88], [-4.35, -2.51, 21.74], [-6.52, -1.26, 22.49], [-6.51, -3.75, 24.51], [-4.31, -2.5, 26.58], [-6.53, -2.28, 27.78], [-6.53, 1.26, 6.72], [-8.7, 2.51, 7.27], [-8.7, 0.0, 9.46], [-6.52, 1.26, 11.54], [-8.7, 2.51, 12.3], [-6.52, 1.26, 14.16], [-8.7, 2.51, 14.92], [-8.7, 0.0, 17.02], [-6.52, 1.26, 19.12], [-8.7, 2.51, 19.88], [-6.52, 1.26, 21.74], [-8.7, 2.51, 22.49], [-8.74, -0.02, 24.73], [-7.14, 0.22, 28.37], [-9.13, 3.01, 27.89], [-2.18, 1.26, 6.72], [-4.35, 2.51, 7.27], [-4.35, 0.0, 9.46], [-2.17, 1.26, 11.54], [-4.35, 2.51, 12.3], [-2.17, 1.26, 14.16], [-4.35, 2.51, 14.92], [-4.35, 0.0, 17.02], [-2.17, 1.26, 19.12], [-4.35, 2.51, 19.88], [-2.17, 1.26, 21.74], [-4.35, 2.51, 22.49], [-4.3, -0.04, 24.55], [-2.19, 1.28, 26.57], [-3.94, 2.62, 27.84], [-4.36, 5.02, 6.72], [-6.53, 6.28, 7.27], [-6.52, 3.77, 9.46], [-4.35, 5.02, 11.54], [-6.52, 6.28, 12.3], [-4.35, 5.02, 14.16], [-6.52, 6.28, 14.92], [-6.52, 3.77, 17.02], [-4.35, 5.02, 19.12], [-6.52, 6.28, 19.88], [-4.35, 5.02, 21.74], [-6.52, 6.28, 22.49], [-6.55, 3.86, 24.55], [-4.41, 4.86, 26.72], [-6.46, 6.32, 27.45], [-8.71, 5.02, 6.72], [-8.7, -5.02, 7.27], [-8.7, -7.53, 9.46], [-8.7, 5.02, 11.54], [-8.7, -5.02, 12.3], [-8.7, 5.02, 14.16], [-8.7, -5.02, 14.92], [0.0, 0.0, 17.02], [-8.7, 5.02, 19.12], [-8.7, -5.02, 19.88], [-8.7, 5.02, 21.74], [-8.7, -5.02, 22.49], [-10.86, 3.73, 24.6], [-8.69, 5.12, 26.62], [-8.73, -5.02, 27.15], [-8.71, -2.51, 6.72], [-2.18, 6.28, 7.27], [-2.17, 3.77, 9.46], [-8.7, -2.51, 11.54], [-2.17, 6.28, 12.3], [-8.7, -2.51, 14.16], [-2.17, 6.28, 14.92], [-2.17, 3.77, 17.02], [-8.7, -2.51, 19.12], [-2.17, 6.28, 19.88], [-8.7, -2.51, 21.74], [-2.17, 6.28, 22.49], [-2.23, 3.78, 24.56], [-8.73, -2.59, 26.46], [-2.2, 6.16, 27.62], [-2.18, 8.79, 6.72], [-2.18, -1.26, 7.27], [-4.35, 7.54, 9.46], [-2.17, 8.79, 11.54], [-2.17, -1.26, 12.3], [-2.17, 8.79, 14.16], [-2.17, -1.26, 14.92], [-4.35, 7.53, 17.02], [-2.17, 8.79, 19.12], [-2.17, -1.26, 19.88], [-2.17, 8.79, 21.74], [-2.17, -1.26, 22.49], [-4.3, 7.5, 24.68], [-2.17, 8.77, 26.83], [-2.24, -1.17, 27.47], [-2.0, -0.13, 41.28], [-10.46, 2.17, 40.92], [-3.32, 0.33, 40.0], [-0.84, -0.61, 39.83], [-9.89, 3.74, 39.11], [-1.78, 0.96, 38.92], [-3.88, -0.99, 38.79], [-3.5, 9.33, 38.64], [-9.29, 5.04, 37.68], [-3.08, -2.33, 37.54], [-0.2, 0.93, 36.69], [-3.07, 1.78, 36.52], [-1.9, 9.33, 36.45], [-2.49, -0.92, 36.27], [-2.79, 10.77, 35.39], [-9.14, 2.32, 35.21], [-1.81, 0.83, 34.34], [-10.03, 3.79, 34.18], [-3.46, 9.43, 34.09], [-4.1, -1.0, 33.89], [-1.25, 2.21, 33.04], [-2.65, 8.05, 32.95], [-3.02, 1.8, 31.97], [-0.44, 0.84, 31.79], [-2.58, -1.11, 31.64], [-2.06, 9.37, 31.56], [-3.54, 0.53, 30.69], [-0.98, -0.53, 30.66], [-10.23, 3.14, 29.55], [-2.4, -0.24, 29.33], [-5.8, 6.46, 41.28], [-3.4, 5.0, 40.92], [-7.13, 6.92, 40.0], [-4.64, 5.99, 39.83], [-2.82, 6.56, 39.11], [-5.59, 7.55, 38.92], [-7.69, 5.6, 38.79], [-5.13, 4.63, 38.64], [-2.22, 7.87, 37.68], [-6.89, 4.26, 37.54], [-4.01, 7.52, 36.69], [-4.7, -2.93, 36.52], [-3.53, 4.62, 36.45], [-6.3, 5.67, 36.27], [-4.42, 6.06, 35.39], [-2.07, 5.14, 35.21], [-5.63, 7.41, 34.32], [-2.95, 6.61, 34.18], [-5.06, 4.72, 34.05], [-7.92, 5.59, 33.88], [-5.03, 8.82, 33.05], [-4.32, 3.29, 32.89], [-4.69, -2.84, 31.92], [-4.22, 7.45, 31.81], [-6.38, 5.49, 31.5], [-3.69, 4.58, 31.45], [-5.19, -4.22, 30.78], [-4.68, 6.11, 30.63], [-3.01, 6.02, 29.47], [-6.06, 6.75, 29.36], [-9.07, -2.95, 41.28], [-6.66, -4.42, 40.92], [-1.69, 5.04, 40.0], [-7.91, -3.43, 39.83], [-6.08, -2.86, 39.11], [-8.85, -1.87, 38.92], [-2.25, 3.72, 38.79], [-8.39, -4.79, 38.64], [-5.49, -1.55, 37.68], [-1.45, 2.38, 37.54], [-7.27, -1.9, 36.69], [-1.44, 6.49, 36.52], [-6.8, -4.8, 36.45], [-0.86, 3.79, 36.27], [-7.68, -3.36, 35.39], [-5.33, -4.28, 35.21], [-8.87, -1.98, 34.32], [-6.21, -2.78, 34.17], [-8.35, -4.68, 34.06], [-2.46, 3.69, 33.87], [-8.27, -0.57, 33.06], [-7.56, -6.09, 32.94], [-1.4, 6.62, 31.98], [-7.47, -1.94, 31.81], [-0.95, 3.57, 31.52], [-6.97, -4.86, 31.45], [-1.89, 5.23, 30.87], [-7.97, -3.29, 30.69], [-6.46, -3.46, 29.39], [-9.34, -2.64, 29.44], [-7.43, 1.76, 41.28], [-5.03, 0.29, 40.92], [-8.76, 2.21, 40.0], [-6.28, 1.28, 39.83], [-4.45, 1.85, 39.11], [-7.22, 2.84, 38.92], [-9.32, 0.89, 38.79], [-6.76, -0.08, 38.64], [-3.85, 3.16, 37.68], [-8.52, -0.44, 37.54], [-5.64, 2.81, 36.69], [-8.51, 3.67, 36.52], [-5.17, -0.09, 36.45], [-7.93, 0.96, 36.27], [-6.05, 1.35, 35.39], [-3.7, 0.43, 35.21], [-7.23, 2.73, 34.33], [-4.59, 1.9, 34.18], [-6.67, 0.05, 34.06], [-9.53, 0.87, 33.9], [-6.64, 4.06, 33.01], [-5.88, -1.34, 32.9], [-8.5, 3.73, 32.02], [-5.87, 2.72, 31.79], [-8.01, 0.81, 31.59], [-5.27, -0.06, 31.36], [-8.86, 2.4, 30.81], [-6.62, 1.33, 30.2], [-4.54, 1.7, 29.54], [-7.63, 2.95, 29.45]], "largest_force_eV_per_A": 0.077}, "notes_on_the_results": {"warnings": ["The joined cell has rearranged, moving an atom of P in BaMg₂P₂ by 2.1 Å and an atom of O in MoO₂ by 1.3 Å, and another search could end elsewhere.", "The crystals have begun to react or mix, and the values include that. These atoms have lost at least half of their shortest bonds to their own crystal, and are bonded to the other: 1 P of BaMg₂P₂ (from Mg to Mo)."]}, "run_times": ["structure search with the learned potential PET-MAD and D3 (225 atoms): 493 s on 16 vCPUs (AMD EPYC).", "r²SCAN+rVV10 potentials and edges of a bulk crystal in our DFT code (5 atoms): 4 s on 16 vCPUs (AMD EPYC).", "HSE06 band edges of a bulk crystal in our DFT code (5 atoms): 8 s on 16 vCPUs (AMD EPYC).", "r²SCAN+rVV10 relaxation of a slab in our DFT code, 3 runs (105 to 225 atoms): 102 to 1,354 s each on 16 vCPUs (AMD EPYC).", "r²SCAN+rVV10 single point of a slab in our DFT code (225 atoms): 348 s on 60 vCPUs (AMD EPYC).", "r²SCAN+rVV10 single point of a slab in our DFT code, 2 runs (105 to 120 atoms): 102 to 135 s each on 16 vCPUs (AMD EPYC)."]}